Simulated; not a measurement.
{"material": "Pnma SnS(100) on Fm-3m CeO₂(111)", "family": "junctions of semiconductors and insulators", "design": {"substrate": "CeO2", "film": "SnS", "fit": 1}, "method": "One abrupt interface between two stoichiometric slabs in vacuum, at 0 K, with the film strained to the substrate. Indices are on the axes of each space group's standard setting. Each crystal was relaxed beforehand in r²SCAN+rVV10 in VASP. The learned potential PET-MAD ranked its faces and endings, and with D3 chose the arrangement, and but for magnetic metals and some other magnets set the film's thinning and inner displacements and each slab's far face, which DFT holds as they are. r²SCAN+rVV10 in our DFT code (PAW, 480 eV, dipole correction) relaxed up to 6 Å on each side of the interface, and the same atoms of each slab alone, for up to three pairs of endings. The values are those of the pair with the highest work of separation less the cost of its two cuts, which is the potential's less what the bare slabs gain in DFT. Band edges are those of the unstrained bulk crystals in HSE06, plus any spin–orbit shift, lined up by the atoms' potentials in each slab's middle, and followed to the interface along any field there. The spin–orbit shifts of CeO₂ and SnS are from r²SCAN in VASP.", "check_against_measurements": {"summary": "The valence offsets were compared with published measurements on 103 pairs, whatever face was measured, and the conduction offsets on 40, many of them derived from measured gaps. They were 0.91 and 0.93 eV off (root mean square). Half of the valence offsets were within 0.38 eV, but 19 missed by over 1 eV, and the worst by 3.9 eV. Sorted afterwards, those with a face that is said to be made neutral by a partly filled plane, or with a warning of a field, did no better than predicting no change, and those with a gap of over 6 eV were about 1.2 eV off. The work and the dipole are unchecked. About a fifth of the library was added after this comparison: most of its magnets, ordered alloys and semimetals, every crystal of over 24 atoms, and those with Pr, Nd or a noble gas.", "properties": {"valence offset": {"bar": "missed, with a mean error in a change of 0.92 eV, against a bar of 0.35 and 1.76 for predicting no change", "least_change_taken_as_resolved": "0.95 eV"}, "conduction offset": {"bar": "missed, with a mean error in a change of 0.70 eV, against a bar of 0.35 and 1.42 for predicting no change", "least_change_taken_as_resolved": "0.95 eV"}}}, "known_limit": "Our DFT code often warns that a k-mesh, which is shifted off Γ, lacks the crystal's symmetry. For 107 bulk crystals with that warning, the HSE06 gaps were within 0.1 eV of VASP's. Its effect on the slabs is untested.", "warnings": ["Nothing tests how far the two crystals would react in time, or whether this interface could be grown. Other faces, endings or oxygen contents can give very different values."], "caution": "Some of these results are doubtful; see the notes after them.", "substrate": {"formula": "CeO2", "space_group": "Fm-3m", "lattice_lengths_A": [5.422, 5.422, 5.422], "face": "(111)", "cells_in_the_ending": 1, "outer_planes_before_relaxing": "O, Ce at 0.8 Å, O at 1.6 Å", "on_the_relaxed_bare_face": "each element's outermost atom lies at a depth of 0.0 Å for O and 0.8 Å for Ce", "hse06_gap_eV": 3.48, "r2scan_rvv10_gap_without_spin_orbit_coupling_eV": 2.23, "spin_orbit_coupling_included": true, "bare_ionisation_energy_eV": 7.21, "bare_electron_affinity_eV": 3.74}, "film": {"formula": "SnS", "space_group": "Pnma", "lattice_lengths_A": [11.164, 3.962, 4.426], "face": "(100)", "cells_in_the_ending": 1, "outer_planes_before_relaxing": "Sn, S at 0.3 Å, S at 2.6 Å, Sn at 2.9 Å", "on_the_relaxed_bare_face": "each element's outermost atom lies at a depth of 0.0 Å for Sn and 0.4 Å for S", "note": "The lattice lengths are the unstrained crystal's, and the bare levels the strained film's.", "hse06_gap_eV": 1.13, "r2scan_rvv10_gap_without_spin_orbit_coupling_eV": 1.05, "spin_orbit_coupling_included": true, "bare_ionisation_energy_eV": 4.67, "bare_electron_affinity_eV": 3.54}, "fit": "3 cells of SnS(100) on 4 of CeO₂(111), with [010] along [10-1], in 50.9 Å² and 120 atoms; the film is strained by +0.0% and −3.2% in the plane and +1.3% along its normal", "values": {"valence_offset_eV": 2.48, "conduction_offset_eV": 0.14, "work_of_separation_J_per_m2": 0.47, "shortest_distance_across_A": 2.21, "interface_dipole_eV": -0.06, "alignment": "between types I and II, as the two conduction edges are nearly level"}, "standard_errors": {}, "definitions": {"valence_offset_eV": "The film's valence edge less the substrate's.", "conduction_offset_eV": "The film's conduction edge less the substrate's.", "work_of_separation_J_per_m2": "The energy to part the interface into two relaxed slabs, with the film still strained.", "shortest_distance_across_A": "The shortest distance between an atom of the substrate and one of the film.", "interface_dipole_eV": "How far joining raises the film's levels against the substrate's, from where a common vacuum level puts them."}, "search": ["the learned potential PET-MAD, with D3's dispersion, relaxed 32 placings, and has a work of separation of 0.64 J/m² for this one", "CeO₂ ends, before relaxing and in one cell of its face, in O, Ce at 0.8 Å, O at 1.6 Å", "SnS ends, before relaxing and in one cell of its face, in Sn, S at 0.3 Å, S at 2.6 Å, Sn at 2.9 Å"], "other_endings": [], "bonding": "shortest distance across 2.21 Å (Sn–O, the film's atom first); contacts within 1.17 times their covalent radii and 0.7 Å of both atoms' shortest: Sn–O 2.0 per nm² at 2.21 Å, Sn–Ce 2.0 per nm² at 3.40 Å, S–Ce 2.0 per nm² at 3.44 Å", "structure": {"cell_A": [[3.834, 0.0, 0.0], [0.0, 13.282, 0.0], [0.0, 0.0, 53.76]], "symbols": "O Ce O O Ce O O Ce O O Ce O O Ce O O Ce O O Ce O O Ce O O Ce O O Ce O O Ce O O Ce O O Ce O O Ce O O Ce O O Ce O O Ce O O Ce O O Ce O O Ce O O Ce O O Ce O O Ce O O Ce O Sn S S Sn Sn S S Sn Sn S S Sn Sn S S Sn Sn S S Sn Sn S S Sn Sn S S Sn Sn S S Sn Sn S S Sn Sn S S Sn Sn S S Sn Sn S S Sn", "substrate_atoms": 72, "positions_from_the_learned_potential_A": [[0.0, 0.0, 7.03], [1.92, 1.11, 7.78], [0.0, 2.21, 8.58], [1.92, 1.11, 10.1], [3.83, 2.22, 10.9], [0.0, 13.28, 11.67], [0.0, 2.21, 13.24], [0.0, 0.0, 14.02], [1.92, 1.11, 14.8], [0.0, 0.0, 16.37], [1.92, 1.11, 17.15], [0.0, 2.21, 17.93], [1.92, 1.11, 19.48], [3.83, 2.22, 20.25], [3.83, 0.02, 21.07], [3.83, 2.25, 22.61], [3.83, 13.26, 23.35], [1.92, 1.08, 24.1], [1.92, 3.32, 7.03], [0.0, 4.43, 7.78], [1.92, 5.54, 8.58], [0.0, 4.43, 10.1], [1.92, 5.54, 10.9], [1.92, 3.32, 11.67], [1.92, 5.53, 13.24], [1.92, 3.32, 14.02], [0.0, 4.43, 14.8], [1.92, 3.32, 16.37], [0.0, 4.43, 17.15], [1.92, 5.53, 17.93], [0.0, 4.44, 19.51], [1.92, 5.52, 20.29], [1.92, 3.3, 21.06], [1.92, 5.48, 22.66], [1.92, 3.24, 23.39], [3.83, 4.35, 24.42], [0.0, 6.64, 7.03], [1.92, 7.75, 7.78], [0.0, 8.86, 8.58], [1.92, 7.75, 10.1], [3.83, 8.86, 10.9], [0.0, 6.64, 11.67], [0.0, 8.85, 13.24], [0.0, 6.64, 14.02], [1.92, 7.75, 14.8], [0.0, 6.64, 16.37], [1.92, 7.75, 17.15], [0.0, 8.85, 17.93], [1.92, 7.73, 19.51], [3.83, 8.86, 20.26], [0.0, 6.65, 21.12], [3.83, 8.88, 22.61], [3.83, 6.71, 23.38], [1.91, 7.77, 24.15], [1.92, 9.96, 7.03], [0.0, 11.07, 7.78], [1.92, 12.18, 8.58], [0.0, 11.07, 10.1], [1.92, 12.18, 10.9], [1.92, 9.96, 11.67], [1.92, 12.17, 13.24], [1.92, 9.96, 14.02], [0.0, 11.07, 14.8], [1.92, 9.96, 16.37], [0.0, 11.07, 17.15], [1.92, 12.17, 17.93], [0.0, 11.07, 19.5], [1.92, 12.17, 20.25], [1.92, 9.95, 21.06], [1.92, 12.16, 22.57], [1.92, 10.0, 23.38], [3.83, 11.12, 24.15], [1.91, 5.64, 46.73], [3.83, 7.41, 46.35], [1.92, 5.2, 44.16], [0.0, 7.87, 43.8], [1.92, 6.85, 41.07], [0.01, 9.54, 40.71], [1.92, 7.32, 38.47], [3.83, 9.06, 38.1], [1.92, 5.71, 35.42], [0.0, 7.45, 35.06], [1.93, 5.24, 32.81], [0.01, 7.92, 32.46], [1.92, 6.71, 29.88], [3.83, 9.56, 29.47], [1.92, 7.25, 27.35], [0.0, 8.96, 26.93], [1.91, 1.21, 46.73], [3.83, 2.98, 46.35], [1.92, 0.77, 44.16], [0.0, 3.44, 43.8], [1.92, 2.42, 41.07], [0.01, 5.11, 40.71], [1.92, 2.89, 38.47], [3.83, 4.63, 38.1], [1.92, 1.28, 35.42], [0.0, 3.02, 35.06], [1.93, 0.81, 32.81], [0.01, 3.49, 32.46], [1.91, 2.55, 29.48], [0.0, 5.01, 29.65], [1.92, 2.86, 26.89], [3.83, 4.65, 26.53], [1.91, 10.07, 46.73], [3.83, 11.83, 46.35], [1.92, 9.63, 44.16], [0.0, 12.3, 43.8], [1.92, 11.28, 41.07], [0.01, 0.68, 40.71], [1.92, 11.75, 38.47], [3.83, 0.21, 38.1], [1.92, 10.13, 35.42], [0.0, 11.88, 35.06], [1.93, 9.66, 32.81], [0.01, 12.35, 32.46], [1.91, 11.32, 29.72], [3.83, 0.72, 29.24], [1.92, 11.64, 27.15], [0.01, 0.09, 26.75]], "relaxed_positions_A": [[0.0, 0.0, 7.03], [1.92, 1.11, 7.78], [0.0, 2.21, 8.58], [1.92, 1.11, 10.1], [3.83, 2.22, 10.9], [0.0, 13.28, 11.67], [0.0, 2.21, 13.24], [0.0, 0.0, 14.02], [1.92, 1.11, 14.8], [0.0, 0.0, 16.37], [1.92, 1.11, 17.15], [0.0, 2.21, 17.93], [1.92, 1.11, 19.49], [3.83, 2.22, 20.27], [3.83, 0.02, 21.06], [3.83, 2.27, 22.62], [3.83, 13.27, 23.35], [1.92, 1.08, 24.07], [1.92, 3.32, 7.03], [0.0, 4.43, 7.78], [1.92, 5.54, 8.58], [0.0, 4.43, 10.1], [1.92, 5.54, 10.9], [1.92, 3.32, 11.67], [1.92, 5.53, 13.24], [1.92, 3.32, 14.02], [0.0, 4.43, 14.8], [1.92, 3.32, 16.37], [0.0, 4.43, 17.15], [1.92, 5.53, 17.93], [-0.0, 4.44, 19.51], [1.92, 5.52, 20.3], [1.92, 3.31, 21.08], [1.92, 5.48, 22.66], [1.92, 3.25, 23.42], [3.83, 4.39, 24.39], [0.0, 6.64, 7.03], [1.92, 7.75, 7.78], [0.0, 8.86, 8.58], [1.92, 7.75, 10.1], [3.83, 8.86, 10.9], [0.0, 6.64, 11.67], [0.0, 8.85, 13.24], [0.0, 6.64, 14.02], [1.92, 7.75, 14.8], [0.0, 6.64, 16.37], [1.92, 7.75, 17.15], [0.0, 8.85, 17.93], [1.92, 7.73, 19.51], [3.83, 8.86, 20.28], [-0.0, 6.64, 21.12], [3.83, 8.88, 22.62], [3.83, 6.69, 23.39], [1.92, 7.75, 24.13], [1.92, 9.96, 7.03], [0.0, 11.07, 7.78], [1.92, 12.18, 8.58], [0.0, 11.07, 10.1], [1.92, 12.18, 10.9], [1.92, 9.96, 11.67], [1.92, 12.17, 13.24], [1.92, 9.96, 14.02], [0.0, 11.07, 14.8], [1.92, 9.96, 16.37], [0.0, 11.07, 17.15], [1.92, 12.17, 17.93], [-0.0, 11.07, 19.5], [1.92, 12.17, 20.26], [1.92, 9.95, 21.08], [1.92, 12.15, 22.56], [1.92, 10.0, 23.4], [3.83, 11.12, 24.13], [1.91, 5.66, 46.73], [3.82, 7.42, 46.36], [1.91, 5.22, 44.16], [-0.0, 7.89, 43.8], [1.91, 6.87, 41.07], [-0.0, 9.55, 40.71], [1.91, 7.34, 38.47], [3.83, 9.08, 38.1], [1.91, 5.72, 35.42], [-0.0, 7.47, 35.06], [1.92, 5.25, 32.81], [0.0, 7.94, 32.46], [1.92, 6.7, 29.92], [3.83, 9.54, 29.45], [1.92, 7.24, 27.37], [0.0, 8.95, 26.91], [1.91, 1.23, 46.73], [3.82, 3.0, 46.36], [1.91, 0.79, 44.16], [-0.0, 3.46, 43.8], [1.91, 2.44, 41.07], [-0.0, 5.12, 40.71], [1.91, 2.91, 38.47], [3.83, 4.65, 38.1], [1.91, 1.29, 35.42], [-0.0, 3.04, 35.06], [1.92, 0.83, 32.81], [0.0, 3.51, 32.46], [1.92, 2.54, 29.51], [0.0, 4.99, 29.58], [1.92, 2.92, 26.85], [3.83, 4.71, 26.58], [1.91, 10.08, 46.73], [3.82, 11.85, 46.36], [1.91, 9.65, 44.16], [-0.0, 12.31, 43.8], [1.91, 11.3, 41.07], [-0.0, 0.7, 40.71], [1.91, 11.76, 38.47], [3.83, 0.22, 38.1], [1.91, 10.15, 35.42], [-0.0, 11.89, 35.06], [1.92, 9.68, 32.81], [0.0, 12.36, 32.46], [1.92, 11.29, 29.77], [3.83, 0.73, 29.21], [1.92, 11.63, 27.15], [0.0, 0.07, 26.75]], "largest_force_eV_per_A": 0.024}, "notes_on_the_results": {"warnings": ["The comparison with measurements had no search of the whole zone, and took every spin–orbit shift from r²SCAN, so it doesn't test how the edges of SnS are found here."]}, "run_times": ["structure search with the learned potential PET-MAD and D3 (120 atoms): 330 s on 16 vCPUs (AMD EPYC).", "r²SCAN+rVV10 potentials and edges of a bulk crystal in our DFT code (3 atoms): 14 s on 16 vCPUs (AMD EPYC).", "HSE06 band edges of a bulk crystal in our DFT code (3 atoms): 74 s on 16 vCPUs (AMD EPYC).", "r²SCAN+rVV10 potentials and edges of a bulk crystal in our DFT code (8 atoms): 8 s on 16 vCPUs (Intel Xeon).", "HSE06 band edges of a bulk crystal in our DFT code (8 atoms): 20 s on 16 vCPUs (Intel Xeon).", "r²SCAN+rVV10 relaxation of a slab in our DFT code, 2 runs (72 to 120 atoms): 370 to 3,638 s each on 16 vCPUs (AMD EPYC).", "r²SCAN+rVV10 single point of a slab in our DFT code, 2 runs (72 to 120 atoms): 220 to 1,304 s each on 16 vCPUs (AMD EPYC).", "r²SCAN+rVV10 relaxation of a slab in our DFT code (48 atoms): 87 s on 16 vCPUs (AMD EPYC).", "r²SCAN+rVV10 single point of a slab in our DFT code (48 atoms): 50 s on 16 vCPUs (Intel Xeon).", "HSE06 band edges of CeO₂, at listed points and over the zone, in our DFT code (3 atoms): 7 s on 16 vCPUs (AMD EPYC).", "HSE06 band edges of SnS, at listed points and over the zone, in our DFT code (8 atoms): 13 s on 16 vCPUs (AMD EPYC)."]}